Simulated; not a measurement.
{"formula": "LiLaGeO4", "space_group": "Pbcn", "property": "effective masses", "method": {"name": "r²SCAN without spin–orbit coupling or phonons, as the bare bands' conductivity masses, averaged over each edge's carriers at 300 K", "program": "The DFT code and BoltzTraP2 26.3.1", "known_error": "We have no test on bands as narrow as its holes', whose masses depend strongly on the functional, and whose real carriers often hop as small polarons, while in our tests the electrons' masses of 12 semiconductors were 8% off HSE06's."}, "notes": ["A carrier's mass is the harmonic mean over directions.", "The distance to the next band is the least at one k-point, among the states within 0.1 eV of the edge.", "The remaining notes are on the crystal's structure and ground state.", "The gap in r²SCAN is typically 20 to 30% too narrow, by our tests."], "structure": {"cell": {"a": 5.139, "b": 12.263, "c": 5.471}, "sites": [["Li", "4c", 0, 0.2342, 0.25], ["La", "4c", 0, 0.8889, 0.25], ["Ge", "4c", 0, 0.6139, 0.25], ["O", "8d", 0.1737, 0.2979, 0.5473], ["O", "8d", 0.2474, 0.4543, 0.9085]], "relaxed_in": "r²SCAN", "starting_structure": "a guess, made by putting other elements into another crystal's structure, and relaxing or resizing it with learned potentials"}, "values": {"electron_mass_mₑ": 0.6, "electron_masses_by_direction_mₑ": {"along b": 0.55, "along a": 0.59, "along c": 0.66}, "electron_density_of_states_mass_mₑ": 0.58, "effective_density_of_conduction_states_at_300_K_per_cm3": 1.1e+19, "conduction_bottom_at": "Γ", "distance_to_the_next_conduction_band_eV": 0.3, "hole_mass_mₑ": 4.5, "hole_masses_by_direction_mₑ": {"along a": 3.2, "along c": 3.4, "along b": 16}, "hole_density_of_states_mass_mₑ": 4.1, "effective_density_of_valence_states_at_300_K_per_cm3": 2.1e+20, "valence_top_at": "Γ", "distance_to_the_next_valence_band_eV": 0.0}, "ground_state": {"method": "r²SCAN", "program": "dft", "energy_above_hull_meV_per_atom": 1, "magnetic_order": "none"}, "run_times": {"this_property": ["r²SCAN single point with band energies, 5 runs (28 atoms, 36 k-points): from 12 s (bands at 40 k-points) to 49 s (bands at 320 k-points) on 16 vCPUs (Intel Xeon), summing to 2.5 min.", "BoltzTraP2, band interpolation and Boltzmann transport (28 atoms, 12 bands, 327 irreducible k-points): 7 s on 4 vCPUs (AMD EPYC).", "Together these used 40 vCPU-minutes."]}}